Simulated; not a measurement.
{"series": "Wet etching by HF₂⁻, with 3 further water molecules: M(OH)F₂–OM(OH)₃", "what_changes": "the element M", "about": "These values are gathered from the members' own records, and the series may have further members that aren't given here. A pair of members is compared in the methods that have both. The methods disagree on it if two put it in opposite orders, each by more than any stated margin, and it's otherwise too close to tell if one is within that margin. Signs are counted likewise. A percentage is null where the mean size is within the margin. Agreement between methods doesn't show that they're right.", "quantities": [{"quantity": "the free-energy barrier at 25 °C, in kJ/mol, as the largest rise from the separate reactants, their complex or an intermediate", "methods_and_checks": ["Each cluster is a free molecule, whose name gives the bond that breaks after a dash, or as atoms 1 and 2 of its SMILES, and one step's rate isn't a film's etch rate. The functionals' values are def2-TZVPD single points by PySCF 2.15.1, in SMD water unless another continuum is named, on B3LYP-D4's structures, which a learned potential proposed, and with B3LYP-D4's vibrations. Any CCSD(T) is Psi4 1.11's DLPNO, with MP2's correction to the basis limit and ωB97M-V's solvation. The separate reactants are the cluster alone, and the etchant with its waters, each at 1 mol/L but for water, which is pure. Every method's barrier is along the path whose top is the lowest found by ωB97M-V, though it may start from a minimum beside that path, and every method's highest free energy is on that same path, which needn't be the lowest by the other methods. These calculations missed their check against measurements. ωB97M-V's barriers are 13 kJ/mol (17%) off on average for molecules in water, and order 49 of 53 clearly different pairs rightly, but its differences are about as far off as the measured ones are large. Against films' etch rates it's 27 kJ/mol (30%) off for Si, Ge and their compounds, and 44 (54%) too low for metals' oxides. It orders only 24 of 35 clear pairs of films rightly, and wrongly makes nitride faster than silica in dilute HF, and Ge slower than Si in H₂O₂.", {"for": ["Sn(OH)F₂–OSn(OH)₃", "Ti(OH)F₂–OTi(OH)₃", "Zr(OH)F₂–OZr(OH)₃", "Hf(OH)F₂–OHf(OH)₃"], "about": "A metal starts with at most four neighbours here, fewer than it has in many solids, and so may react far more easily than its film. Its levels include its uptake of water, which is taken to be fast, so they aren't like for like with a nonmetal's. It can take up only the case's own few waters, which it shares with any second metal, so it may still have too few."}], "members": [{"member": "Si(OH)F₂–OSi(OH)₃", "note": "Associative.", "ωB97M-V": 45.5, "PBE0-D3(BJ)": 51.4, "r²SCAN-D4": 46.0, "LC-ωPBE-D3(BJ)": 48.8, "ωB97M-V in C-PCM": 44.9}, {"member": "Ge(OH)F₂–OGe(OH)₃", "note": "Associative.", "ωB97M-V": 39.0, "PBE0-D3(BJ)": 34.2, "r²SCAN-D4": 40.9, "LC-ωPBE-D3(BJ)": 38.2, "ωB97M-V in C-PCM": 36.9}, {"member": "Sn(OH)F₂–OSn(OH)₃", "note": "Binding first.", "ωB97M-V": 78.2, "PBE0-D3(BJ)": 85.8, "r²SCAN-D4": 78.6, "LC-ωPBE-D3(BJ)": 85.3, "ωB97M-V in C-PCM": 78.1}, {"member": "Ti(OH)F₂–OTi(OH)₃", "note": "Binding first.", "ωB97M-V": 65.3, "PBE0-D3(BJ)": 58.2, "r²SCAN-D4": 57.6, "LC-ωPBE-D3(BJ)": 59.6, "ωB97M-V in C-PCM": 72.4}, {"member": "Zr(OH)F₂–OZr(OH)₃", "note": "Binding first.", "ωB97M-V": 45.7, "PBE0-D3(BJ)": 46.3, "r²SCAN-D4": 42.3, "LC-ωPBE-D3(BJ)": 48.2, "ωB97M-V in C-PCM": 43.1}, {"member": "Hf(OH)F₂–OHf(OH)₃", "note": "Binding first.", "ωB97M-V": 58.6, "PBE0-D3(BJ)": 62.2, "r²SCAN-D4": 56.8, "LC-ωPBE-D3(BJ)": 61.8, "ωB97M-V in C-PCM": 59.5}], "agreement": {"margin": 4.0, "all methods": {"on_each_member's_sign": {"agree": 6, "disagree": 0}, "on_each_pair's_order": {"agree": 12, "disagree": 0, "too_close_to_tell": 3}}, "PBE0-D3(BJ) against ωB97M-V": {"on_each_member's_sign": {"agree": 6, "disagree": 0}, "on_each_pair's_order": {"agree": 13, "disagree": 0, "too_close_to_tell": 2}, "mean_difference": 0.967, "mean_absolute_difference_as_percent_of_the_mean_size": 8.9, "mean_absolute_difference_in_changes_between_members_as_percent_of_their_mean_size": 40.5}, "r²SCAN-D4 against ωB97M-V": {"on_each_member's_sign": {"agree": 6, "disagree": 0}, "on_each_pair's_order": {"agree": 12, "disagree": 0, "too_close_to_tell": 3}, "mean_difference": -1.68, "mean_absolute_difference_as_percent_of_the_mean_size": 4.7, "mean_absolute_difference_in_changes_between_members_as_percent_of_their_mean_size": 23.1}, "LC-ωPBE-D3(BJ) against ωB97M-V": {"on_each_member's_sign": {"agree": 6, "disagree": 0}, "on_each_pair's_order": {"agree": 13, "disagree": 0, "too_close_to_tell": 2}, "mean_difference": 1.6, "mean_absolute_difference_as_percent_of_the_mean_size": 6.8, "mean_absolute_difference_in_changes_between_members_as_percent_of_their_mean_size": 28.7}, "ωB97M-V in C-PCM against ωB97M-V": {"on_each_member's_sign": {"agree": 6, "disagree": 0}, "on_each_pair's_order": {"agree": 14, "disagree": 0, "too_close_to_tell": 1}, "mean_difference": 0.433, "mean_absolute_difference_as_percent_of_the_mean_size": 4.0, "mean_absolute_difference_in_changes_between_members_as_percent_of_their_mean_size": 21.6}}}, {"quantity": "the path's highest free energy above the separate reactants at 25 °C, in kJ/mol", "methods_and_checks": ["Each cluster is a free molecule, whose name gives the bond that breaks after a dash, or as atoms 1 and 2 of its SMILES, and one step's rate isn't a film's etch rate. The functionals' values are def2-TZVPD single points by PySCF 2.15.1, in SMD water unless another continuum is named, on B3LYP-D4's structures, which a learned potential proposed, and with B3LYP-D4's vibrations. Any CCSD(T) is Psi4 1.11's DLPNO, with MP2's correction to the basis limit and ωB97M-V's solvation. The separate reactants are the cluster alone, and the etchant with its waters, each at 1 mol/L but for water, which is pure. Every method's barrier is along the path whose top is the lowest found by ωB97M-V, though it may start from a minimum beside that path, and every method's highest free energy is on that same path, which needn't be the lowest by the other methods. These calculations missed their check against measurements. ωB97M-V's barriers are 13 kJ/mol (17%) off on average for molecules in water, and order 49 of 53 clearly different pairs rightly, but its differences are about as far off as the measured ones are large. Against films' etch rates it's 27 kJ/mol (30%) off for Si, Ge and their compounds, and 44 (54%) too low for metals' oxides. It orders only 24 of 35 clear pairs of films rightly, and wrongly makes nitride faster than silica in dilute HF, and Ge slower than Si in H₂O₂.", {"for": ["Sn(OH)F₂–OSn(OH)₃", "Ti(OH)F₂–OTi(OH)₃", "Zr(OH)F₂–OZr(OH)₃", "Hf(OH)F₂–OHf(OH)₃"], "about": "A metal starts with at most four neighbours here, fewer than it has in many solids, and so may react far more easily than its film. Its levels include its uptake of water, which is taken to be fast, so they aren't like for like with a nonmetal's. It can take up only the case's own few waters, which it shares with any second metal, so it may still have too few."}], "members": [{"member": "Si(OH)F₂–OSi(OH)₃", "ωB97M-V": 34.2, "PBE0-D3(BJ)": 38.9, "r²SCAN-D4": 24.2, "LC-ωPBE-D3(BJ)": 44.0, "ωB97M-V in C-PCM": 28.5}, {"member": "Ge(OH)F₂–OGe(OH)₃", "ωB97M-V": 18.7, "PBE0-D3(BJ)": 12.6, "r²SCAN-D4": 4.3, "LC-ωPBE-D3(BJ)": 24.6, "ωB97M-V in C-PCM": 13.6}, {"member": "Sn(OH)F₂–OSn(OH)₃", "ωB97M-V": -97.2, "PBE0-D3(BJ)": -75.4, "r²SCAN-D4": -112.4, "LC-ωPBE-D3(BJ)": -90.2, "ωB97M-V in C-PCM": -124.2}, {"member": "Ti(OH)F₂–OTi(OH)₃", "ωB97M-V": -0.1, "PBE0-D3(BJ)": 15.4, "r²SCAN-D4": -10.9, "LC-ωPBE-D3(BJ)": 12.9, "ωB97M-V in C-PCM": -22.6}, {"member": "Zr(OH)F₂–OZr(OH)₃", "ωB97M-V": -56.5, "PBE0-D3(BJ)": -36.9, "r²SCAN-D4": -61.2, "LC-ωPBE-D3(BJ)": -51.2, "ωB97M-V in C-PCM": -110.9}, {"member": "Hf(OH)F₂–OHf(OH)₃", "ωB97M-V": -75.2, "PBE0-D3(BJ)": -53.8, "r²SCAN-D4": -77.2, "LC-ωPBE-D3(BJ)": -69.3, "ωB97M-V in C-PCM": -125.5}], "agreement": {"margin": 4.0, "all methods": {"on_each_member's_sign": {"agree": 5, "disagree": 1}, "on_each_pair's_order": {"agree": 13, "disagree": 0, "too_close_to_tell": 2}}, "PBE0-D3(BJ) against ωB97M-V": {"on_each_member's_sign": {"agree": 5, "disagree": 0, "too_close_to_tell": 1}, "on_each_pair's_order": {"agree": 14, "disagree": 0, "too_close_to_tell": 1}, "mean_difference": 12.8, "mean_absolute_difference_as_percent_of_the_mean_size": 31.6, "mean_absolute_difference_in_changes_between_members_as_percent_of_their_mean_size": 19.5}, "r²SCAN-D4 against ωB97M-V": {"on_each_member's_sign": {"agree": 5, "disagree": 0, "too_close_to_tell": 1}, "on_each_pair's_order": {"agree": 15, "disagree": 0}, "mean_difference": -9.52, "mean_absolute_difference_as_percent_of_the_mean_size": 20.3, "mean_absolute_difference_in_changes_between_members_as_percent_of_their_mean_size": 9.6}, "LC-ωPBE-D3(BJ) against ωB97M-V": {"on_each_member's_sign": {"agree": 5, "disagree": 0, "too_close_to_tell": 1}, "on_each_pair's_order": {"agree": 15, "disagree": 0}, "mean_difference": 7.82, "mean_absolute_difference_as_percent_of_the_mean_size": 16.6, "mean_absolute_difference_in_changes_between_members_as_percent_of_their_mean_size": 5.2}, "ωB97M-V in C-PCM against ωB97M-V": {"on_each_member's_sign": {"agree": 5, "disagree": 0, "too_close_to_tell": 1}, "on_each_pair's_order": {"agree": 14, "disagree": 0, "too_close_to_tell": 1}, "mean_difference": -27.5, "mean_absolute_difference_as_percent_of_the_mean_size": 58.5, "mean_absolute_difference_in_changes_between_members_as_percent_of_their_mean_size": 38.7}}}]}